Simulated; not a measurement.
{"formula": "RbTaTeO6", "space_group": "Imma", "property": "Bader charges", "method": {"name": "r²SCAN, with Bader's analysis of the density", "program": "our DFT code", "known_error": "In our tests on over 100 crystals, our DFT code's and VASP's mean charges of an element differed by 0.01 e in the median, and by about 0.3 e at most, in perchlorates, where our DFT code's match a calculation with all the electrons."}, "notes": ["A Bader charge is not an oxidation state: in a salt it's usually smaller, and in an alloy it also counts how the atoms share the space.", "Our own script averages the atoms' charges, and gives any maximum of the density on a bond between two like atoms of a non-metal or metalloid to those atoms.", "The values leave out spin–orbit coupling.", "The remaining notes are on the crystal's structure and ground state.", "In a wide-gap oxide of Ti, V, Nb, Ta, Mo or W, the gap in r²SCAN is typically 0 to 15% below the measured edge of absorption, by our tests."], "structure": {"cell": {"a": 7.215, "b": 7.328, "c": 10.286}, "sites": [["Rb", "4e", 0, 0.25, 0.6283], ["Ta", "4a", 0, 0, 0], ["Te", "4c", 0.25, 0.25, 0.25], ["O", "4e", 0, 0.25, 0.3208], ["O", "4e", 0, 0.25, 0.9353], ["O", "16j", 0.1954, 0.0633, 0.1277]], "relaxed_in": "r²SCAN", "starting_structure": "a guess, made by putting other elements into another crystal's structure, and relaxing or resizing it with learned potentials"}, "values": {"mean_charges_e": {"Rb": 0.92, "Ta": 3.08, "Te": 3.54, "O": -1.26}, "mean_basin_volumes_Å3": {"Rb": 28.9, "Ta": 8.9, "Te": 8.2, "O": 15.0}}, "ground_state": {"method": "r²SCAN", "program": "our DFT code", "energy_above_hull_meV_per_atom": 0, "magnetic_order": "none"}, "run_times": {"this_property": ["Our DFT code, r²SCAN single point with Bader charges (18 atoms, 5×5×5 k-mesh): 39 s on 4 vCPUs (Intel Xeon)."]}}